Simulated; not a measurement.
{"formula": "UOAt", "space_group": "P4/nmm", "property": "Bader charges", "method": {"name": "r²SCAN+rVV10, with Bader's analysis of the density", "program": "our DFT code", "known_error": "In our tests on over 100 crystals, our DFT code's and VASP's mean charges of an element differed by 0.01 e in the median, and by about 0.3 e at most, in perchlorates, where our DFT code's match a calculation with all the electrons."}, "notes": ["A Bader charge is not an oxidation state: in a salt it's usually smaller, and in an alloy it also counts how the atoms share the space.", "Our own script averages the atoms' charges, and gives any maximum of the density on a bond between two like atoms of a non-metal or metalloid to those atoms.", "The values leave out spin–orbit coupling.", "The remaining notes are on the crystal's structure and ground state.", "Nearly all the compounds of At from which the hull is built are copies of like elements' compounds, so a missing competing phase is likelier than usual.", "Spin–orbit coupling, left out unless a result names it, is strong in At. In our r²SCAN tests it raised four astatides' formation energies by 0.2 eV per At atom, lowered KAtF₄'s by as much, and narrowed the astatides' gaps by up to 0.9 eV.", "A partly filled 5f shell has several states in r²SCAN, and a calculation can end in one that is up to 0.1 eV per atom above the lowest, with another gap and another ranking of the magnetic orders.", "The ground state's moments on uranium are the spins alone, without the orbital moments that spin–orbit coupling brings. The real moments on uranium, and their order, may be quite different, or they may vanish.", "r²SCAN puts the filled 5f levels of uranium too high and the empty ones too low, so the real gap may be much wider than r²SCAN's.", "With spin–orbit coupling a gap in r²SCAN+rVV10 is usually too narrow, so it needn't be nearer the real one than the gap without.", "r²SCAN+rVV10 can choose the wrong magnetic order, or give one to a crystal that really has none."], "caution": "The crystal's structure or ground state is in some doubt; see the notes after the results.", "values": {"mean_charges_e": {"U": 2.01, "O": -1.37, "At": -0.65}, "mean_basin_volumes_Å3": {"U": 21.0, "O": 12.4, "At": 45.5}}, "structure": {"origin_choice": 2, "cell": {"a": 4.071, "c": 9.523}, "sites": [["U", "2c", 0.25, 0.25, 0.1271], ["O", "2a", 0.75, 0.25, 0], ["At", "2c", 0.25, 0.25, 0.6697]], "relaxed_in": "r²SCAN+rVV10", "starting_structure": "a guess, made by putting other elements into another crystal's structure, with its cell estimated from like compounds, by learned potentials and a fit to DFT's volumes"}, "ground_state": {"method": "r²SCAN+rVV10", "program": "our DFT code", "energy_above_hull_meV_per_atom": 0, "magnetic_order": "ferromagnetic", "kind_of_order_is_decided_in_this_method": false}, "notes_on_the_results": {"notes": ["The remaining notes are on the crystal's structure and ground state.", "The magnetic order is undecided, since an order that lay near or below parallel spins in rougher runs has no final run on this structure.", "A distortion to a lower symmetry strains the crystal by up to 0.3% and shifts atoms by up to 0.03 Å, which is averaged out in the structure that is given."]}, "run_times": {"this_property": ["Our DFT code, r²SCAN+rVV10 single point with Bader charges (24 atoms, 72 k-points, spin-polarised): 28 min on 32 vCPUs (Intel Xeon)."]}}